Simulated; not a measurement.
{"formula": "LaYV2O8", "space_group": "I-4m2", "property": "elastic stiffness", "method": {"name": "r²SCAN, from the stresses under strains of about 1% with the atoms relaxed, at 0 K", "program": "dft", "known_error": "In our tests of r²SCAN on semiconductors and insulators without moments, the bulk modulus was typically 6% from the measured one (167 crystals), and the shear modulus 4%, mostly too high (57)."}, "notes": ["The constants are the independent ones, in Voigt's notation, with x along a and y in the plane of a and b.", "The first three moduli are a polycrystal's, as Hill's means of Reuss's and Voigt's bounds, and they give the sound speeds and the Debye temperature. The hydrostatic bulk modulus is a single crystal's, in the limit of zero pressure. The minimum conductivity is Cahill's estimate of what vibrations alone would carry in the same solid fully disordered, at high temperature, and isn't the crystal's.", "An elastically stable crystal can still have unstable vibrations.", "The remaining notes are on the crystal's structure and ground state.", "In our tests on thirteen oxides of pentavalent V, the gap in r²SCAN was from 13% narrower than the measured one to 30% wider, and more often wider."], "caution": "Some of these results are doubtful; see the notes after them.", "values": {"bulk_modulus_GPa": 125, "shear_modulus_GPa": 42.5, "young_modulus_GPa": 115, "poisson_ratio": 0.35, "elastically_stable": true, "elastic_constants_GPa": {"C11": 220, "C12": 42.2, "C13": 81.7, "C33": 303, "C44": 41.9, "C66": 10.6}, "density_g_per_cm3": 4.44, "hydrostatic_bulk_modulus_GPa": 122, "bulk_modulus_bounds_GPa": [122, 128], "shear_modulus_bounds_GPa": [30.2, 54.7], "universal_anisotropy_index": 4.1, "bulk_over_shear_modulus": 2.95, "young_moduli_along_x_y_z_GPa": [196, 196, 252], "linear_compressibilities_along_x_y_z_per_TPa": [3.35, 3.35, 1.49], "longitudinal_sound_speed_km_per_s": 6.4, "transverse_sound_speed_km_per_s": 3.09, "mean_sound_speed_km_per_s": 3.48, "debye_temperature_K": 427, "minimum_lattice_thermal_conductivity_W_per_m_K": 1.2}, "structure": {"cell": {"a": 7.304, "c": 6.412}, "sites": [["La", "2a", 0, 0, 0], ["Y", "2c", 0, 0.5, 0.25], ["V", "2b", 0, 0, 0.5], ["V", "2d", 0, 0.5, 0.75], ["O", "8i", 0.1848, 0, 0.6645], ["O", "8i", 0.3242, 0, 0.0747]], "relaxed_in": "r²SCAN", "starting_structure": "a guess, made by putting other elements into another crystal's structure, and relaxing or resizing it with learned potentials"}, "ground_state": {"method": "r²SCAN", "program": "dft", "energy_above_hull_meV_per_atom": 18, "magnetic_order": "none"}, "notes_on_the_results": {"notes": ["The crystal is so anisotropic that its polycrystal's shear modulus, and what follows from that, is only a rough guide."]}, "run_times": {"this_property": ["r²SCAN relaxation in a fixed cell for the elastic constants, 4 runs (12 atoms, 5×5×5 k-mesh): from 12 s (4 steps) to 18 s (5 steps) on 16 vCPUs (AMD EPYC), summing to 59 s."]}}